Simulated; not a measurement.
{"series": "Diffusion of W along grain boundaries of Ir (fcc)", "what_changes": "the boundary", "about": "These values are gathered from the members' own records, and the series may have further members that aren't given here. A pair of members is compared in the methods that have both. The methods disagree on it if two put it in opposite orders, each by more than any stated margin, and it's otherwise too close to tell if one is within that margin. Signs are counted likewise. A percentage is null where the mean size is within the margin. Agreement between methods doesn't show that they're right.", "quantities": [{"quantity": "activation energy in the easiest direction, in eV", "methods_and_checks": ["r²SCAN forms and saddles in the DFT code, from a learned potential's search, with the other methods as single points on those structures, scaled to their own lattices. They're at 0 K, with one defect in a small periodic cell. Each activation energy counts from the lowest state in its own cell, so a boundary that binds the mover can have a higher one than the crystal and still carry more. H, B, C, N and O were made to travel only as interstitials. This sort missed its lab check, of activation energies in metals. Differences between guests in one metal were off by 0.41 eV, or 148% of their measured size. Differences between metals' self-diffusion were off by 0.50 eV, or 54% of their measured size. Most guests' measurements are of the triple product, which includes segregation, and were compared with the route's top over the guest in the perfect crystal. The median of three of our higher-energy boundaries stood for a polycrystal. Each was taken in its easiest direction, though a real polycrystal needs the harder ones too."], "members": [{"member": "Σ3 (111)[1-10] symmetric tilt boundary", "r²SCAN": 4.1, "PBEsol": 4.41, "RPBE": 3.87}, {"member": "Σ11 (113)[1-10] symmetric tilt boundary", "r²SCAN": 2.91, "PBEsol": 3.15, "RPBE": 2.75}, {"member": "Σ3 (112)[1-10] symmetric tilt boundary", "r²SCAN": 3.51, "PBEsol": 3.7, "RPBE": 3.27}, {"member": "Σ9 (221)[1-10] symmetric tilt boundary", "r²SCAN": 3.42, "PBEsol": 3.55, "RPBE": 3.19}, {"member": "Σ5 (001) twist boundary", "r²SCAN": 3.06, "PBEsol": 3.24, "RPBE": 2.87}, {"member": "Σ7 (321)[-111] symmetric tilt boundary", "r²SCAN": 2.96, "PBEsol": 3.08, "RPBE": 2.73}, {"member": "Σ9 (114)[1-10] symmetric tilt boundary", "r²SCAN": 2.82, "PBEsol": 3.22, "RPBE": 2.71}, {"member": "Σ5 (210)[001] symmetric tilt boundary", "r²SCAN": 3.0, "PBEsol": 3.12, "RPBE": 2.79}, {"member": "Σ5 (310)[001] symmetric tilt boundary", "r²SCAN": 2.73, "PBEsol": 2.77, "RPBE": 2.5}], "agreement": {"margin": 0.05, "all methods": {"on_each_member's_sign": {"agree": 9, "disagree": 0}, "on_each_pair's_order": {"agree": 29, "disagree": 3, "too_close_to_tell": 4}}, "PBEsol against r²SCAN": {"on_each_member's_sign": {"agree": 9, "disagree": 0}, "on_each_pair's_order": {"agree": 29, "disagree": 3, "too_close_to_tell": 4}, "mean_difference": 0.192, "mean_absolute_difference_as_percent_of_the_mean_size": 6.1, "mean_absolute_difference_in_changes_between_members_as_percent_of_their_mean_size": 26.6}, "RPBE against r²SCAN": {"on_each_member's_sign": {"agree": 9, "disagree": 0}, "on_each_pair's_order": {"agree": 31, "disagree": 0, "too_close_to_tell": 5}, "mean_difference": -0.203, "mean_absolute_difference_as_percent_of_the_mean_size": 6.4, "mean_absolute_difference_in_changes_between_members_as_percent_of_their_mean_size": 9.6}}}, {"quantity": "segregation energy of the lowest state, in eV (negative where it's bound)", "methods_and_checks": ["r²SCAN forms and saddles in the DFT code, from a learned potential's search, with the other methods as single points on those structures, scaled to their own lattices. They're at 0 K, with one defect in a small periodic cell. Each activation energy counts from the lowest state in its own cell, so a boundary that binds the mover can have a higher one than the crystal and still carry more. H, B, C, N and O were made to travel only as interstitials. This sort missed its lab check, of activation energies in metals. Differences between guests in one metal were off by 0.41 eV, or 148% of their measured size. Differences between metals' self-diffusion were off by 0.50 eV, or 54% of their measured size. Most guests' measurements are of the triple product, which includes segregation, and were compared with the route's top over the guest in the perfect crystal. The median of three of our higher-energy boundaries stood for a polycrystal. Each was taken in its easiest direction, though a real polycrystal needs the harder ones too."], "members": [{"member": "Σ3 (111)[1-10] symmetric tilt boundary", "r²SCAN": -0.08, "PBEsol": -0.08, "RPBE": -0.07}, {"member": "Σ11 (113)[1-10] symmetric tilt boundary", "r²SCAN": -0.05, "PBEsol": -0.05, "RPBE": -0.05}, {"member": "Σ3 (112)[1-10] symmetric tilt boundary", "r²SCAN": -0.05, "PBEsol": -0.05, "RPBE": -0.05}, {"member": "Σ9 (221)[1-10] symmetric tilt boundary", "r²SCAN": -0.2, "PBEsol": -0.2, "RPBE": -0.18}, {"member": "Σ5 (001) twist boundary", "r²SCAN": -0.2, "PBEsol": -0.21, "RPBE": -0.19}, {"member": "Σ7 (321)[-111] symmetric tilt boundary", "r²SCAN": -0.01, "PBEsol": -0.01, "RPBE": -0.01}, {"member": "Σ9 (114)[1-10] symmetric tilt boundary", "r²SCAN": -0.35, "PBEsol": -0.45, "RPBE": -0.34}, {"member": "Σ5 (210)[001] symmetric tilt boundary", "r²SCAN": -0.11, "PBEsol": -0.12, "RPBE": -0.1}, {"member": "Σ5 (310)[001] symmetric tilt boundary", "r²SCAN": -0.32, "PBEsol": -0.31, "RPBE": -0.29}], "agreement": {"margin": 0.05, "all methods": {"on_each_member's_sign": {"agree": 6, "disagree": 0, "too_close_to_tell": 3}, "on_each_pair's_order": {"agree": 26, "disagree": 0, "too_close_to_tell": 10}}, "PBEsol against r²SCAN": {"on_each_member's_sign": {"agree": 6, "disagree": 0, "too_close_to_tell": 3}, "on_each_pair's_order": {"agree": 28, "disagree": 0, "too_close_to_tell": 8}, "mean_difference": -0.0122, "mean_absolute_difference_as_percent_of_the_mean_size": 9.5, "mean_absolute_difference_in_changes_between_members_as_percent_of_their_mean_size": 18.9}, "RPBE against r²SCAN": {"on_each_member's_sign": {"agree": 6, "disagree": 0, "too_close_to_tell": 3}, "on_each_pair's_order": {"agree": 26, "disagree": 0, "too_close_to_tell": 10}, "mean_difference": 0.01, "mean_absolute_difference_as_percent_of_the_mean_size": 6.6, "mean_absolute_difference_in_changes_between_members_as_percent_of_their_mean_size": 7.7}}}, {"quantity": "activation energy in the easiest direction less the perfect crystal's, in eV", "methods_and_checks": ["r²SCAN forms and saddles in the DFT code, from a learned potential's search, with the other methods as single points on those structures, scaled to their own lattices. They're at 0 K, with one defect in a small periodic cell. Each activation energy counts from the lowest state in its own cell, so a boundary that binds the mover can have a higher one than the crystal and still carry more. H, B, C, N and O were made to travel only as interstitials. This sort missed its lab check, of activation energies in metals. Differences between guests in one metal were off by 0.41 eV, or 148% of their measured size. Differences between metals' self-diffusion were off by 0.50 eV, or 54% of their measured size. Most guests' measurements are of the triple product, which includes segregation, and were compared with the route's top over the guest in the perfect crystal. The median of three of our higher-energy boundaries stood for a polycrystal. Each was taken in its easiest direction, though a real polycrystal needs the harder ones too."], "members": [{"member": "Σ3 (111)[1-10] symmetric tilt boundary", "r²SCAN": -0.77, "PBEsol": -0.76, "RPBE": -0.71}, {"member": "Σ11 (113)[1-10] symmetric tilt boundary", "r²SCAN": -1.96, "PBEsol": -2.01, "RPBE": -1.83}, {"member": "Σ3 (112)[1-10] symmetric tilt boundary", "r²SCAN": -1.35, "PBEsol": -1.46, "RPBE": -1.31}, {"member": "Σ9 (221)[1-10] symmetric tilt boundary", "r²SCAN": -1.45, "PBEsol": -1.61, "RPBE": -1.39}, {"member": "Σ5 (001) twist boundary", "r²SCAN": -1.81, "PBEsol": -1.92, "RPBE": -1.71}, {"member": "Σ7 (321)[-111] symmetric tilt boundary", "r²SCAN": -1.91, "PBEsol": -2.08, "RPBE": -1.85}, {"member": "Σ9 (114)[1-10] symmetric tilt boundary", "r²SCAN": -2.04, "PBEsol": -1.95, "RPBE": -1.87}, {"member": "Σ5 (210)[001] symmetric tilt boundary", "r²SCAN": -1.86, "PBEsol": -2.04, "RPBE": -1.79}, {"member": "Σ5 (310)[001] symmetric tilt boundary", "r²SCAN": -2.13, "PBEsol": -2.39, "RPBE": -2.08}], "agreement": {"margin": 0.05, "all methods": {"on_each_member's_sign": {"agree": 9, "disagree": 0}, "on_each_pair's_order": {"agree": 28, "disagree": 3, "too_close_to_tell": 5}}, "PBEsol against r²SCAN": {"on_each_member's_sign": {"agree": 9, "disagree": 0}, "on_each_pair's_order": {"agree": 28, "disagree": 3, "too_close_to_tell": 5}, "mean_difference": -0.104, "mean_absolute_difference_as_percent_of_the_mean_size": 7.5, "mean_absolute_difference_in_changes_between_members_as_percent_of_their_mean_size": 26.2}, "RPBE against r²SCAN": {"on_each_member's_sign": {"agree": 9, "disagree": 0}, "on_each_pair's_order": {"agree": 30, "disagree": 0, "too_close_to_tell": 6}, "mean_difference": 0.0822, "mean_absolute_difference_as_percent_of_the_mean_size": 4.8, "mean_absolute_difference_in_changes_between_members_as_percent_of_their_mean_size": 9.8}}}, {"quantity": "activation energy of that mover's dilute flux in the easiest direction less the perfect crystal's, in eV (with the segregation energy counted)", "methods_and_checks": ["r²SCAN forms and saddles in the DFT code, from a learned potential's search, with the other methods as single points on those structures, scaled to their own lattices. They're at 0 K, with one defect in a small periodic cell. Each activation energy counts from the lowest state in its own cell, so a boundary that binds the mover can have a higher one than the crystal and still carry more. H, B, C, N and O were made to travel only as interstitials. This sort missed its lab check, of activation energies in metals. Differences between guests in one metal were off by 0.41 eV, or 148% of their measured size. Differences between metals' self-diffusion were off by 0.50 eV, or 54% of their measured size. Most guests' measurements are of the triple product, which includes segregation, and were compared with the route's top over the guest in the perfect crystal. The median of three of our higher-energy boundaries stood for a polycrystal. Each was taken in its easiest direction, though a real polycrystal needs the harder ones too."], "members": [{"member": "Σ3 (111)[1-10] symmetric tilt boundary", "r²SCAN": -0.85, "PBEsol": -0.84, "RPBE": -0.78}, {"member": "Σ11 (113)[1-10] symmetric tilt boundary", "r²SCAN": -2.0, "PBEsol": -2.07, "RPBE": -1.88}, {"member": "Σ3 (112)[1-10] symmetric tilt boundary", "r²SCAN": -1.4, "PBEsol": -1.51, "RPBE": -1.36}, {"member": "Σ9 (221)[1-10] symmetric tilt boundary", "r²SCAN": -1.65, "PBEsol": -1.81, "RPBE": -1.58}, {"member": "Σ5 (001) twist boundary", "r²SCAN": -2.01, "PBEsol": -2.12, "RPBE": -1.9}, {"member": "Σ7 (321)[-111] symmetric tilt boundary", "r²SCAN": -1.91, "PBEsol": -2.09, "RPBE": -1.86}, {"member": "Σ9 (114)[1-10] symmetric tilt boundary", "r²SCAN": -2.39, "PBEsol": -2.4, "RPBE": -2.22}, {"member": "Σ5 (210)[001] symmetric tilt boundary", "r²SCAN": -1.97, "PBEsol": -2.15, "RPBE": -1.89}, {"member": "Σ5 (310)[001] symmetric tilt boundary", "r²SCAN": -2.45, "PBEsol": -2.7, "RPBE": -2.37}], "agreement": {"margin": 0.05, "all methods": {"on_each_member's_sign": {"agree": 9, "disagree": 0}, "on_each_pair's_order": {"agree": 30, "disagree": 0, "too_close_to_tell": 6}}, "PBEsol against r²SCAN": {"on_each_member's_sign": {"agree": 9, "disagree": 0}, "on_each_pair's_order": {"agree": 31, "disagree": 0, "too_close_to_tell": 5}, "mean_difference": -0.118, "mean_absolute_difference_as_percent_of_the_mean_size": 6.5, "mean_absolute_difference_in_changes_between_members_as_percent_of_their_mean_size": 17.9}, "RPBE against r²SCAN": {"on_each_member's_sign": {"agree": 9, "disagree": 0}, "on_each_pair's_order": {"agree": 30, "disagree": 0, "too_close_to_tell": 6}, "mean_difference": 0.0878, "mean_absolute_difference_as_percent_of_the_mean_size": 4.8, "mean_absolute_difference_in_changes_between_members_as_percent_of_their_mean_size": 8.1}}}]}